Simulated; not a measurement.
{"formula": "Ac2O2Se", "space_group": "P-3m1", "property": "lattice thermal conductivity", "of": {"temperature_K": 600}, "method": {"name": "the phonons' Boltzmann equation with three-phonon, four-phonon and isotope scattering, and wave-like tunnelling between branches, on forces from r²SCAN", "program": "The DFT code, phono3py 4.13 and FourPhonon 1.3, with our own scripts for the force constants", "known_error": "In our test of r²SCAN near 300 K on 44 crystals that are bonded in three dimensions, it lay typically 13% above single crystals' measured values and 50% above polycrystals', and one in ten was off by a factor of 2."}, "notes": ["The crystal is taken as perfectly ordered, and any mixing of its elements on one kind of site, as in a solid solution, would usually lower the conductivity, and greatly if their masses differ widely.", "The conductivity is a mean over directions, for the perfect lattice as it is at 0 K, whether or not that survives to this temperature.", "The force constants were fitted to the forces in 114 randomly displaced supercells, with Born charges found by perturbation theory with r²SCAN.", "The strongest bonds set the cubic forces' share, which says little of a loosely held atom.", "The carriers' medians are weighted by the heat that each mode carries, and that of the free path needn't be the product of the other two. These medians follow whichever modes still carry the heat, so more scattering can raise them.", "Branches are counted from the lowest at each wavevector.", "The phonons' mesh has 2,601 wavevectors, and a listed mode's share of the heat is that of all its equivalent wavevectors together. The modes nearest Γ also stand for the longer waves that the mesh misses, so their shares, and those of the lowest frequencies, depend on the mesh.", "Tunnelling between branches is in the conductivity, and is left out of the shares of the heat and of the medians.", "Ac is taken as one isotope, and the defects that radioactive decay leaves in a real crystal, which lower its conductivity, are left out.", "Wavevectors q are in the reciprocal axes of the conventional cell.", "The vibrations are calculated without spin–orbit coupling, which can shift them with such heavy atoms.", "The remaining notes are on the crystal's structure and ground state.", "The gap in r²SCAN is typically 20 to 30% too narrow, by our tests.", "With spin–orbit coupling a gap in r²SCAN is usually too narrow, so it needn't be nearer the real one than the gap without."], "caution": "The crystal's structure or ground state is in some doubt; see the notes after the results.", "values": {"conductivity_W_per_m_K": 4.6, "conductivity_by_axis_W_per_m_K": {"a": 5.2, "b": 5.2, "c": 3.6}, "isotopically_pure_conductivity_W_per_m_K": 4.6, "conductivity_in_100_nm_grains_W_per_m_K": 3.3, "conductivity_by_axis_within_one_100_nm_grain_W_per_m_K": {"a": 3.8, "b": 3.8, "c": 2.4}, "frequency_below_which_heat_is_carried_in_100_nm_grains_cm-1": {"50%": 65, "90%": 123}, "percent_of_heat_by_the_lowest_three_branches_in_100_nm_grains": 75, "lattice_thermal_diffusivity_mm2_per_s": 2.7, "isochoric_heat_capacity_MJ_per_m3_K": 1.74, "heat_carriers": {"median_free_path_nm": 26, "median_speed_km_per_s": 2.1, "median_lifetime_ps": 12, "percent_of_heat_capacity_that_carries_half_the_heat": 2.5}, "frequency_below_which_heat_is_carried_cm-1": {"50%": 55, "90%": 108}, "percent_of_heat_by_frequency_cm-1": {"0 to 20": 8, "20 to 40": 25, "40 to 60": 22, "60 to 80": 22, "80 to 100": 10, "100 to 120": 5, "120 to 140": 3, "over 140": 5}, "percent_of_heat_by_branch": {"1": 34, "2": 24, "3": 23, "4": 6, "5": 5, "6": 1, "7 to 15": 6}, "modes_that_carry_the_most_heat": [{"branch": 3, "at": "q = (1/17, 0, 0)", "equivalent_wavevectors": 6, "frequency_cm-1": 22, "speed_km_per_s": 4.2, "lifetime_ps": 56, "percent_of_heat": 3.3}, {"branch": 3, "at": "q = (1/17, 0, 1/9)", "equivalent_wavevectors": 6, "frequency_cm-1": 31, "speed_km_per_s": 4.1, "lifetime_ps": 40, "percent_of_heat": 2.0}, {"branch": 1, "at": "q = (1/17, 1/17, 0)", "equivalent_wavevectors": 6, "frequency_cm-1": 20, "speed_km_per_s": 2.1, "lifetime_ps": 170, "percent_of_heat": 1.9}, {"branch": 3, "at": "q = (0, 0, 1/9)", "equivalent_wavevectors": 2, "frequency_cm-1": 21, "speed_km_per_s": 4.2, "lifetime_ps": 82, "percent_of_heat": 1.7}, {"branch": 2, "at": "q = (0, 1/17, 1/9)", "equivalent_wavevectors": 6, "frequency_cm-1": 17, "speed_km_per_s": 2.4, "lifetime_ps": 96, "percent_of_heat": 1.5}, {"branch": 1, "at": "q = (1/17, 0, 0)", "equivalent_wavevectors": 6, "frequency_cm-1": 12, "speed_km_per_s": 2.2, "lifetime_ps": 80, "percent_of_heat": 1.4}, {"branch": 1, "at": "q = (0, 2/17, 1/9)", "equivalent_wavevectors": 6, "frequency_cm-1": 24, "speed_km_per_s": 1.9, "lifetime_ps": 150, "percent_of_heat": 1.2}, {"branch": 3, "at": "q = (0, 1/17, 1/9)", "equivalent_wavevectors": 6, "frequency_cm-1": 32, "speed_km_per_s": 4.3, "lifetime_ps": 23, "percent_of_heat": 1.2}], "heat_capacity_weighted_anharmonic_linewidth_percent_of_frequency": 3.0, "cubic_forces_at_classical_thermal_displacements_percent_of_harmonic": 20, "four_phonon_percent_of_heat_carrying_phonons_scattering": 10, "tunnelling_percent_of_conductivity": 3}, "structure": {"cell": {"a": 4.244, "c": 7.423}, "sites": [["Ac", "2d", "1/3", "2/3", 0.2869], ["O", "2d", "1/3", "2/3", 0.6232], ["Se", "1a", 0, 0, 0]], "relaxed_in": "r²SCAN", "starting_structure": "a guess, made by putting other elements into another crystal's structure, and relaxing or resizing it with learned potentials"}, "ground_state": {"method": "r²SCAN", "program": "dft", "energy_above_hull_meV_per_atom": 8, "magnetic_order": "none"}, "notes_on_the_results": {"notes": ["The conductivity would be 14% higher without four-phonon scattering, and 1% lower in the relaxation-time approximation.", "Our own correction for the longest sound waves, which phono3py's mesh samples poorly, gives 7% of the conductivity.", "The grains' walls are taken to scatter every phonon. The conductivity in grains includes 0.15 W/(m K) of tunnelling, which was calculated again with the walls' scattering added to the modes' widths. The values by axis within one grain include tunnelling.", "Tunnelling isn't calculated again for the mean values without four-phonon scattering and with one isotope of each element, but is held at 0.15 W/(m K).", "By the fitted force constants, the lowest optical mode at Γ is 79 cm⁻¹, moving the atoms mostly perpendicular to c, with 99% of its kinetic energy on Ac; and the lowest mode of the waves that double the cell, at A, is 47 cm⁻¹, moving the atoms mostly perpendicular to c, with 95% of its kinetic energy on Ac. A mode can be low because its atoms are heavy, so these shares needn't show which atom is held most loosely.", "A separate calculation of its harmonic spectrum, by frozen waves, found no imaginary mode at its own wavevectors.", "The remaining notes are on the crystal's structure and ground state.", "The crystal lies 8 meV per atom above another structure of this formula, one from our own calculations in space group I4/mmm."]}, "run_times": {"this_property": ["Drawing of randomly displaced supercells: 1 s on 4 vCPUs (Intel Xeon).", "r²SCAN single point, 118 runs: from 19 s (20 atoms, 6 k-points) to 77 s (30 atoms, 8 k-points) on 4 vCPUs, summing to 76 min.", "r²SCAN DFPT permittivity and Born charges with their ground state (5 atoms, 196 k-points, 256-point k-mesh for the field's response in a reduced basis, 864-point k-mesh for the sum of the electric susceptibility): 3.6 min on 4 vCPUs (Intel Xeon).", "phono3py and FourPhonon, phonon Boltzmann transport with three-phonon scattering and randomly sampled four-phonon processes, after a fit of force constants to given forces (5 atoms, 2,601 three-phonon q-points): 2.4 min on 16 vCPUs (Intel Xeon).", "Together these used 5.9 vCPU-hours."]}}